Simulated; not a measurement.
{"series": "Au clusters on graphene", "what_changes": "the number of atoms", "about": "These values are gathered from the members' own records, and the series may have further members that aren't given here. A pair of members is compared in the methods that have both. The methods disagree on it if two put it in opposite orders, each by more than any stated margin, and it's otherwise too close to tell if one is within that margin. Signs are counted likewise. A percentage is null where the mean size is within the margin. Agreement between methods doesn't show that they're right.", "quantities": [{"quantity": "binding of the last atom, against a lone adatom, in eV", "methods_and_checks": ["Slab DFT in our DFT code, on the lowest flat and heaped clusters that a search with learned potentials and DFT found. Each semilocal method relaxed those, and any hybrid's or VASP's values are single points. A positive binding is a gain. One that breaks or much stretches a bond of the slab counts as reacted, and is used only where no other was found, or where most clusters react. A cluster is heaped if an atom sits on top of others, or stands over 1.2 Å above one and clearly further from the slab, so an upright one counts. Any other is called flat, and can be tilted, puckered or even three-dimensional. Either may be a saddle. This method missed our own marks against measurements. In r²SCAN+rVV10, dimers' binding on metals had a median error of 47% (0.09 eV; always guessing the measured median gives 34%), too strong in 6 of 14, with the right sign in 10 of 11 changes over 0.1 eV. Lone atoms' binding, nearly all on metals, had a median error of 26% (0.53 eV; always guessing the measured median gives 15%), too strong in 21 of 26, with the right sign in 48 of 62 changes over 0.1 eV. Whether the flat cluster of six is the lower gave the observed wetting in 50 of 59 pairs, and wrongly said 'wets' in 9 and 'does not wet' in 0, while guessing that metals alone are wetted gets 50. No nitride, silica or passivated face was among these. The search can miss a form's lowest cluster, and the slab, its mesh or a sheet's cell can be too small. A search of twice the effort from another seed, on 25 random pairs whose surface mostly stays intact, ended over 0.1 eV lower for 8 of 129 structures and as much higher for 1 (by at most 1.2 eV, or 11% of that one's binding against free atoms). It found 6 forms that the first hadn't, and missed 3. With a denser mesh (and a metal one layer thicker) or a wider sheet, the binding per atom of 12 clusters of four against free atoms moved by at most 0.09 eV (2%). Heaped less flat moved by at most 0.11 eV (10% of its mean size), but for one case whose new search missed the lowest heap, by 2.0 eV."], "members": [{"member": "2 atoms", "r²SCAN+rVV10": 2.44, "PBEsol": 2.67, "rev-vdW-DF2": 2.41}, {"member": "3 atoms", "r²SCAN+rVV10": 1.23, "PBEsol": 1.31, "rev-vdW-DF2": 1.09}, {"member": "4 atoms", "r²SCAN+rVV10": 2.46, "PBEsol": 2.45, "rev-vdW-DF2": 2.38}, {"member": "5 atoms", "note": "Its own record lists doubts.", "r²SCAN+rVV10": 1.83, "PBEsol": 2.11, "rev-vdW-DF2": 1.65}, {"member": "6 atoms", "note": "Its own record lists doubts.", "r²SCAN+rVV10": 3.1, "PBEsol": 2.73, "rev-vdW-DF2": 2.89}], "agreement": {"margin": 0.05, "all methods": {"on_each_member's_sign": {"agree": 5, "disagree": 0}, "on_each_pair's_order": {"agree": 9, "disagree": 0, "too_close_to_tell": 1}}, "PBEsol against r²SCAN+rVV10": {"on_each_member's_sign": {"agree": 5, "disagree": 0}, "on_each_pair's_order": {"agree": 9, "disagree": 0, "too_close_to_tell": 1}, "mean_difference": 0.042, "mean_absolute_difference_as_percent_of_the_mean_size": 8.8, "mean_absolute_difference_in_changes_between_members_as_percent_of_their_mean_size": 35.2}, "rev-vdW-DF2 against r²SCAN+rVV10": {"on_each_member's_sign": {"agree": 5, "disagree": 0}, "on_each_pair's_order": {"agree": 9, "disagree": 0, "too_close_to_tell": 1}, "mean_difference": -0.128, "mean_absolute_difference_as_percent_of_the_mean_size": 5.8, "mean_absolute_difference_in_changes_between_members_as_percent_of_their_mean_size": 10.5}}}, {"quantity": "energy per atom over the bulk metal, in eV", "methods_and_checks": ["Slab DFT in our DFT code, on the lowest flat and heaped clusters that a search with learned potentials and DFT found. Each semilocal method relaxed those, and any hybrid's or VASP's values are single points. A positive binding is a gain. One that breaks or much stretches a bond of the slab counts as reacted, and is used only where no other was found, or where most clusters react. A cluster is heaped if an atom sits on top of others, or stands over 1.2 Å above one and clearly further from the slab, so an upright one counts. Any other is called flat, and can be tilted, puckered or even three-dimensional. Either may be a saddle. This method missed our own marks against measurements. In r²SCAN+rVV10, dimers' binding on metals had a median error of 47% (0.09 eV; always guessing the measured median gives 34%), too strong in 6 of 14, with the right sign in 10 of 11 changes over 0.1 eV. Lone atoms' binding, nearly all on metals, had a median error of 26% (0.53 eV; always guessing the measured median gives 15%), too strong in 21 of 26, with the right sign in 48 of 62 changes over 0.1 eV. Whether the flat cluster of six is the lower gave the observed wetting in 50 of 59 pairs, and wrongly said 'wets' in 9 and 'does not wet' in 0, while guessing that metals alone are wetted gets 50. No nitride, silica or passivated face was among these. The search can miss a form's lowest cluster, and the slab, its mesh or a sheet's cell can be too small. A search of twice the effort from another seed, on 25 random pairs whose surface mostly stays intact, ended over 0.1 eV lower for 8 of 129 structures and as much higher for 1 (by at most 1.2 eV, or 11% of that one's binding against free atoms). It found 6 forms that the first hadn't, and missed 3. With a denser mesh (and a metal one layer thicker) or a wider sheet, the binding per atom of 12 clusters of four against free atoms moved by at most 0.09 eV (2%). Heaped less flat moved by at most 0.11 eV (10% of its mean size), but for one case whose new search missed the lowest heap, by 2.0 eV."], "members": [{"member": "2 atoms", "r²SCAN+rVV10": 2.1, "PBEsol": 1.99, "rev-vdW-DF2": 1.78}, {"member": "3 atoms", "r²SCAN+rVV10": 2.09, "PBEsol": 2.0, "rev-vdW-DF2": 1.82}, {"member": "4 atoms", "r²SCAN+rVV10": 1.78, "PBEsol": 1.72, "rev-vdW-DF2": 1.52}, {"member": "5 atoms", "note": "Its own record lists doubts.", "r²SCAN+rVV10": 1.73, "PBEsol": 1.62, "rev-vdW-DF2": 1.48}, {"member": "6 atoms", "note": "Its own record lists doubts.", "r²SCAN+rVV10": 1.47, "PBEsol": 1.45, "rev-vdW-DF2": 1.25}], "agreement": {"margin": 0.04, "all methods": {"on_each_member's_sign": {"agree": 5, "disagree": 0}, "on_each_pair's_order": {"agree": 8, "disagree": 0, "too_close_to_tell": 2}}, "PBEsol against r²SCAN+rVV10": {"on_each_member's_sign": {"agree": 5, "disagree": 0}, "on_each_pair's_order": {"agree": 9, "disagree": 0, "too_close_to_tell": 1}, "mean_difference": -0.078, "mean_absolute_difference_as_percent_of_the_mean_size": 4.3, "mean_absolute_difference_in_changes_between_members_as_percent_of_their_mean_size": 14.2}, "rev-vdW-DF2 against r²SCAN+rVV10": {"on_each_member's_sign": {"agree": 5, "disagree": 0}, "on_each_pair's_order": {"agree": 8, "disagree": 0, "too_close_to_tell": 2}, "mean_difference": -0.264, "mean_absolute_difference_as_percent_of_the_mean_size": 14.4, "mean_absolute_difference_in_changes_between_members_as_percent_of_their_mean_size": 13.6}}}, {"quantity": "heaped less flat, for the whole cluster (positive if flat is lower), in eV", "methods_and_checks": ["Slab DFT in our DFT code, on the lowest flat and heaped clusters that a search with learned potentials and DFT found. Each semilocal method relaxed those, and any hybrid's or VASP's values are single points. A positive binding is a gain. One that breaks or much stretches a bond of the slab counts as reacted, and is used only where no other was found, or where most clusters react. A cluster is heaped if an atom sits on top of others, or stands over 1.2 Å above one and clearly further from the slab, so an upright one counts. Any other is called flat, and can be tilted, puckered or even three-dimensional. Either may be a saddle. This method missed our own marks against measurements. In r²SCAN+rVV10, dimers' binding on metals had a median error of 47% (0.09 eV; always guessing the measured median gives 34%), too strong in 6 of 14, with the right sign in 10 of 11 changes over 0.1 eV. Lone atoms' binding, nearly all on metals, had a median error of 26% (0.53 eV; always guessing the measured median gives 15%), too strong in 21 of 26, with the right sign in 48 of 62 changes over 0.1 eV. Whether the flat cluster of six is the lower gave the observed wetting in 50 of 59 pairs, and wrongly said 'wets' in 9 and 'does not wet' in 0, while guessing that metals alone are wetted gets 50. No nitride, silica or passivated face was among these. The search can miss a form's lowest cluster, and the slab, its mesh or a sheet's cell can be too small. A search of twice the effort from another seed, on 25 random pairs whose surface mostly stays intact, ended over 0.1 eV lower for 8 of 129 structures and as much higher for 1 (by at most 1.2 eV, or 11% of that one's binding against free atoms). It found 6 forms that the first hadn't, and missed 3. With a denser mesh (and a metal one layer thicker) or a wider sheet, the binding per atom of 12 clusters of four against free atoms moved by at most 0.09 eV (2%). Heaped less flat moved by at most 0.11 eV (10% of its mean size), but for one case whose new search missed the lowest heap, by 2.0 eV."], "members": [{"member": "3 atoms", "r²SCAN+rVV10": -0.4, "PBEsol": -0.66, "rev-vdW-DF2": -0.2}, {"member": "4 atoms", "r²SCAN+rVV10": -0.48, "rev-vdW-DF2": -0.47}, {"member": "5 atoms", "note": "Its own record lists doubts.", "r²SCAN+rVV10": -0.01, "PBEsol": -0.53, "rev-vdW-DF2": -0.01}, {"member": "6 atoms", "note": "Its own record lists doubts.", "r²SCAN+rVV10": 0.22, "PBEsol": -0.13, "rev-vdW-DF2": 0.21}], "agreement": {"margin": 0.05, "all methods": {"on_each_member's_sign": {"agree": 2, "disagree": 1, "too_close_to_tell": 1}, "on_each_pair's_order": {"agree": 6, "disagree": 0}}, "rev-vdW-DF2 against r²SCAN+rVV10": {"on_each_member's_sign": {"agree": 3, "disagree": 0, "too_close_to_tell": 1}, "on_each_pair's_order": {"agree": 6, "disagree": 0}, "mean_difference": 0.05, "mean_absolute_difference_as_percent_of_the_mean_size": 19.8, "mean_absolute_difference_in_changes_between_members_as_percent_of_their_mean_size": 25.7}, "PBEsol against r²SCAN+rVV10": {"on_each_member's_sign": {"agree": 1, "disagree": 1, "too_close_to_tell": 1}, "on_each_pair's_order": {"agree": 3, "disagree": 0}, "mean_difference": -0.377, "mean_absolute_difference_as_percent_of_the_mean_size": 179.4, "mean_absolute_difference_in_changes_between_members_as_percent_of_their_mean_size": 41.9}}}]}